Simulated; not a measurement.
{"material": "amorphous Si₇₈Sr₂₂ oxynitride with 18% N", "family": "silicate, aluminate and oxynitride glasses", "design": {"Al": 0, "Mg": 0, "Sr": 22, "La": 0, "Y": 0, "Sc": 0, "Ta": 0, "Ti": 0, "nitrogen": 18}, "nominal_atomic_percent": {"Si": 29.62, "Sr": 8.36, "O": 50.86, "N": 11.16}, "method": "One small cell of this glass, which a learned potential quenched from the melt. r²SCAN in the DFT code relaxed the atoms without spin, in a cell whose volume the potential had set, and HSE06 was run on the result. A gap lies between a cell's highest filled and lowest empty levels at Γ, so tail and defect states count. The formation energy is from the elements' crystals and O₂ and N₂ molecules, with no correction. The quench is many orders of magnitude faster than any real melt's, and the glass has no hydrogen or pores, so a deposited film may be denser or lighter. This composition may crystallise, unmix or lose nitrogen when it is really melted.", "check_against_measurements": "None of these values has been checked against measurements.", "atoms_in_the_cell": {"N": 10, "O": 42, "Si": 25, "Sr": 7}, "shows_crystalline_order": false, "formation_energy_ev_per_atom": -2.607, "r2scan_gap_ev": 3.834, "hse06_gap_ev": 4.763, "relaxation": {"converged": true, "steps": 9, "energy_change_ev": -0.143, "largest_force_left_ev_per_angstrom": 0.04}, "structure_from_the_learned_potential": {"cubic_cell_side_angstrom": 10.631, "positions_angstrom": {"N": [[5.576, 6.334, 0.884], [0.339, 6.302, 2.097], [0.426, 6.391, 9.714], [9.269, 6.363, 7.361], [5.129, 5.607, 5.522], [1.238, 2.312, 9.053], [1.545, 4.173, 0.509], [9.614, 5.742, 4.46], [4.183, 2.401, 9.499], [0.038, 3.663, 2.811]], "O": [[5.569, 3.508, 7.259], [5.602, 8.185, 6.301], [10.311, 2.073, 0.684], [0.691, 2.224, 6.512], [4.334, 0.737, 4.759], [7.513, 6.96, 5.133], [8.516, 10.178, 2.902], [2.795, 0.147, 8.547], [5.398, 1.461, 2.448], [8.586, 4.044, 1.022], [1.316, 1.75, 4.064], [7.626, 4.502, 6.0], [8.17, 10.332, 0.215], [9.476, 8.325, 1.436], [1.612, 8.77, 1.941], [5.733, 3.11, 4.636], [1.159, 10.362, 5.551], [6.04, 7.244, 8.826], [7.913, 8.759, 7.679], [2.616, 6.547, 0.782], [1.609, 4.706, 4.274], [0.7, 4.65, 7.52], [4.154, 8.665, 1.392], [9.555, 0.962, 4.94], [9.463, 4.215, 9.182], [6.872, 8.534, 1.663], [2.072, 8.021, 5.106], [2.035, 7.606, 7.77], [2.946, 2.984, 2.709], [2.98, 3.641, 7.397], [7.082, 5.015, 9.782], [5.48, 7.464, 3.509], [6.988, 0.872, 4.564], [2.225, 1.39, 0.42], [7.707, 2.334, 9.747], [10.046, 8.614, 6.129], [10.544, 8.671, 3.746], [8.515, 2.096, 2.75], [4.571, 5.052, 9.2], [2.014, 8.694, 10.134], [5.615, 9.853, 8.341], [10.341, 8.693, 8.671]], "Si": [[8.586, 5.824, 5.75], [4.383, 3.601, 8.353], [0.696, 8.798, 5.161], [1.136, 2.658, 0.1], [0.179, 5.233, 3.5], [5.461, 7.701, 1.85], [1.142, 5.756, 0.563], [2.677, 8.16, 0.857], [6.288, 8.521, 7.819], [10.241, 5.448, 8.476], [8.382, 0.863, 3.8], [1.133, 7.86, 9.03], [2.785, 1.427, 9.42], [8.243, 9.433, 1.508], [1.404, 3.184, 7.633], [1.588, 3.246, 3.425], [5.992, 4.202, 5.82], [5.793, 6.012, 9.863], [5.562, 1.559, 4.076], [9.366, 8.079, 7.467], [0.467, 1.176, 5.304], [9.516, 2.948, 1.841], [8.128, 3.833, 10.038], [5.871, 7.023, 5.103], [0.198, 8.011, 2.324]], "Sr": [[3.115, 0.478, 2.666], [4.087, 4.083, 1.03], [8.042, 6.179, 2.388], [3.586, 9.823, 6.597], [9.52, 0.686, 9.199], [5.979, 0.688, 10.304], [2.705, 5.979, 6.174]]}}, "structure_relaxed_by_dft": {"cubic_cell_side_angstrom": 10.631, "positions_angstrom": {"N": [[5.598, 6.362, 0.858], [0.31, 6.289, 2.114], [0.47, 6.377, 9.704], [9.263, 6.355, 7.384], [5.134, 5.625, 5.518], [1.254, 2.301, 9.056], [1.573, 4.166, 0.513], [9.627, 5.702, 4.507], [4.186, 2.433, 9.512], [0.021, 3.65, 2.809]], "O": [[5.536, 3.506, 7.248], [5.615, 8.208, 6.268], [10.328, 2.07, 0.685], [0.709, 2.211, 6.523], [4.333, 0.768, 4.76], [7.533, 6.938, 5.125], [8.49, 10.16, 2.939], [2.858, 0.133, 8.593], [5.363, 1.496, 2.43], [8.565, 4.038, 1.045], [1.313, 1.76, 4.073], [7.614, 4.494, 6.01], [8.21, 10.344, 0.226], [9.39, 8.278, 1.487], [1.534, 8.77, 1.886], [5.724, 3.141, 4.605], [1.135, 10.373, 5.563], [6.097, 7.212, 8.768], [7.935, 8.766, 7.627], [2.596, 6.538, 0.83], [1.615, 4.698, 4.241], [0.662, 4.638, 7.508], [4.104, 8.661, 1.424], [9.536, 1.005, 4.94], [9.476, 4.217, 9.22], [6.789, 8.649, 1.62], [2.118, 8.066, 5.044], [2.002, 7.621, 7.707], [2.95, 2.96, 2.715], [2.959, 3.657, 7.409], [7.065, 4.981, 9.776], [5.533, 7.448, 3.482], [6.961, 0.905, 4.556], [2.254, 1.407, 0.427], [7.746, 2.322, 9.747], [10.109, 8.554, 6.147], [10.538, 8.667, 3.761], [8.496, 2.057, 2.71], [4.561, 5.078, 9.196], [2.063, 8.661, 10.094], [5.631, 9.819, 8.344], [10.345, 8.687, 8.694]], "Si": [[8.583, 5.798, 5.782], [4.368, 3.627, 8.357], [0.73, 8.803, 5.16], [1.149, 2.655, 0.102], [0.168, 5.213, 3.511], [5.449, 7.72, 1.831], [1.141, 5.734, 0.577], [2.646, 8.146, 0.863], [6.312, 8.514, 7.788], [10.243, 5.442, 8.49], [8.359, 0.872, 3.811], [1.154, 7.851, 9.001], [2.805, 1.439, 9.43], [8.215, 9.452, 1.521], [1.392, 3.194, 7.64], [1.583, 3.241, 3.411], [5.976, 4.206, 5.819], [5.803, 6.015, 9.827], [5.534, 1.59, 4.056], [9.385, 8.07, 7.481], [0.46, 1.186, 5.305], [9.507, 2.931, 1.837], [8.134, 3.825, 10.049], [5.889, 7.027, 5.105], [0.151, 8.0, 2.337]], "Sr": [[3.117, 0.486, 2.71], [4.132, 4.026, 1.058], [8.016, 6.203, 2.486], [3.632, 9.857, 6.6], [9.573, 0.684, 9.223], [5.984, 0.689, 10.263], [2.686, 5.988, 6.128]]}}, "run_times": ["a learned potential's quench at 7 K/ps in LAMMPS, 4 melts to a run, 4 runs (395 to 398 atoms): 3,407 to 3,484 s each on 4 vCPUs (AMD EPYC).", "a learned potential's quench of 6 small cells in LAMMPS (84 atoms): 216 s on 4 vCPUs (AMD EPYC).", "r²SCAN relaxation, 6 runs (77 to 84 atoms): 22 to 93 s each on 16 vCPUs (AMD EPYC, Intel Xeon).", "r²SCAN single point, 6 runs (77 to 84 atoms): 6 to 8 s each on 16 vCPUs (AMD EPYC, Intel Xeon).", "HSE06 single point, 6 runs (77 to 84 atoms): 11 to 15 s each on 16 vCPUs (AMD EPYC)."]}